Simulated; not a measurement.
{"material": "I4/mmm Ba₂PbO₄(001) on F-43m SiC(100)", "family": "junctions of semiconductors and insulators", "design": {"substrate": "SiC", "film": "Ba2PbO4", "fit": 1}, "method": "One abrupt interface between two stoichiometric slabs in vacuum, at 0 K, with the film strained to the substrate. Indices are on the axes of each space group's standard setting. Each crystal was relaxed beforehand in r²SCAN+rVV10 in VASP. The learned potential PET-MAD ranked its faces and endings, and with D3 chose the arrangement, and but for magnetic metals and some other magnets set the film's thinning and inner displacements and each slab's far face, which DFT holds as they are. r²SCAN+rVV10 in our DFT code (PAW, 480 eV, dipole correction) relaxed up to 6 Å on each side of the interface, and the same atoms of each slab alone, for up to three pairs of endings. The values are those of the pair with the highest work of separation less the cost of its two cuts, which is the potential's less what the bare slabs gain in DFT. Band edges are those of the unstrained bulk crystals in HSE06, plus any spin–orbit shift from r²SCAN in VASP, lined up by the atoms' potentials in each slab's middle, and followed to the interface along any field there.", "check_against_measurements": {"summary": "The valence offsets were compared with published measurements on 103 pairs, whatever face was measured, and the conduction offsets on 40, many of them derived from measured gaps. They were 0.91 and 0.93 eV off (root mean square). Half of the valence offsets were within 0.38 eV, but 19 missed by over 1 eV, and the worst by 3.9 eV. Sorted afterwards, those with a face that is said to be made neutral by a partly filled plane, or with a warning of a field, did no better than predicting no change, and those with a gap of over 6 eV were about 1.2 eV off. The work and the dipole are unchecked. About a fifth of the library was added after this comparison: most of its magnets, ordered alloys and semimetals, every crystal of over 24 atoms, and those with Pr, Nd or a noble gas.", "properties": {"valence offset": {"bar": "missed, with a mean error in a change of 0.92 eV, against a bar of 0.35 and 1.76 for predicting no change", "least_change_taken_as_resolved": "0.95 eV"}, "conduction offset": {"bar": "missed, with a mean error in a change of 0.70 eV, against a bar of 0.35 and 1.42 for predicting no change", "least_change_taken_as_resolved": "0.95 eV"}}}, "known_limit": "Our DFT code often warns that a k-mesh, which is shifted off Γ, lacks the crystal's symmetry. For 107 bulk crystals with that warning, the HSE06 gaps were within 0.1 eV of VASP's. Its effect on the slabs is untested.", "warnings": ["Nothing tests how far the two crystals would react in time, or whether this interface could be grown. Other faces, endings or oxygen contents can give very different values."], "caution": "Some of these results are doubtful; see the notes after them.", "substrate": {"formula": "SiC", "space_group": "F-43m", "lattice_lengths_A": [4.35, 4.35, 4.35], "face": "(100)", "cells_in_the_ending": 2, "outer_planes_before_relaxing": "Si, C₂ at 1.1 Å, Si₂ at 2.2 Å", "on_the_relaxed_bare_face": "each element's outermost atom lies at a depth of 0.0 Å for Si and 1.7 Å for C", "hse06_gap_eV": 2.22, "r2scan_rvv10_gap_without_spin_orbit_coupling_eV": 1.68, "spin_orbit_coupling_included": false, "bare_ionisation_energy_eV": 6.47, "bare_electron_affinity_eV": 4.25}, "film": {"formula": "Ba2PbO4", "space_group": "I4/mmm", "lattice_lengths_A": [4.31, 4.31, 13.245], "face": "(001)", "cells_in_the_ending": 1, "outer_planes_before_relaxing": "BaO, PbO₂ at 2.2 Å", "on_the_relaxed_bare_face": "each element's outermost atom lies at a depth of 0.0 Å for O, 0.3 Å for Ba and 2.1 Å for Pb", "note": "The lattice lengths are the unstrained crystal's, and the bare levels the strained film's.", "hse06_gap_eV": 2.41, "r2scan_rvv10_gap_without_spin_orbit_coupling_eV": 1.74, "spin_orbit_coupling_included": true, "bare_ionisation_energy_eV": 4.91, "bare_electron_affinity_eV": 2.51}, "fit": "1 cell of Ba₂PbO₄(001) on 2 of SiC(100), with [100] along [001], in 18.9 Å² and 57 atoms; the film is strained by +0.9% and +0.9% in the plane and −0.5% along its normal", "values": {"valence_offset_eV": -1.26, "conduction_offset_eV": -1.08, "work_of_separation_J_per_m2": 3.28, "shortest_distance_across_A": 1.61, "interface_dipole_eV": -2.82, "alignment": "staggered (type II), with the lower conduction edge in Ba₂PbO₄ and the higher valence edge in SiC"}, "standard_errors": {}, "definitions": {"valence_offset_eV": "The film's valence edge less the substrate's.", "conduction_offset_eV": "The film's conduction edge less the substrate's.", "work_of_separation_J_per_m2": "The energy to part the interface into two relaxed slabs, with the film still strained.", "shortest_distance_across_A": "The shortest distance between an atom of the substrate and one of the film.", "interface_dipole_eV": "How far joining raises the film's levels against the substrate's, from where a common vacuum level puts them."}, "search": ["the learned potential PET-MAD, with D3's dispersion, relaxed 32 placings of 2 pairs of endings, and has a work of separation of 3.70 J/m² for this one", "SiC(100) is made neutral by a partly filled outer plane, and ends, before relaxing and in 2 cells of its face, in Si, C₂ at 1.1 Å, Si₂ at 2.2 Å", "Ba₂PbO₄ ends, before relaxing and in one cell of its face, in BaO, PbO₂ at 2.2 Å"], "other_endings": ["in the same DFT with SiC ending in C, Si₂ at 1.1 Å, C₂ at 2.2 Å, which ranks 0.92 J/m² behind: valence offset −0.74 eV, conduction offset −0.56 eV, dipole −4.04 eV and work of separation 2.77 J/m², with a bare ionisation energy of 8.21 eV for SiC and O–C nearest across (its joined cell's furthest atom, of O, moved 0.74 Å; less sure, for a field in a slab, next to no gap in the joined cell, states deep in a bare slab's gap and the start of a reaction or of mixing)"], "bonding": "shortest distance across 1.61 Å (O–Si, the film's atom first); contacts within 1.17 times their covalent radii and 0.7 Å of both atoms' shortest: O–Si 5.3 per nm² at 1.61 Å, Ba–C 10.6 per nm² at 3.13 Å", "structure": {"cell_A": [[3.076, 3.076, 0.0], [-3.076, 3.076, 0.0], [0.0, 0.0, 53.76]], "symbols": "Si C C Si Si C C Si Si C C Si Si C C Si Si C C Si Si C C Si Si C C Si Si C C Si Si C C Si O Ba Pb O O Ba O O Ba Pb O O Ba O O Ba Pb O O Ba O", "substrate_atoms": 36, "positions_from_the_learned_potential_A": [[1.53, 1.55, 7.33], [-1.54, 3.75, 8.97], [1.54, 2.41, 8.97], [0.0, 0.0, 9.91], [-0.0, 3.08, 9.91], [0.08, 4.62, 11.01], [-0.08, 1.54, 11.01], [1.54, 1.54, 12.08], [-1.54, 1.54, 12.15], [-1.54, 3.09, 13.2], [1.54, 3.06, 13.2], [-3.08, 3.08, 14.28], [0.0, 3.08, 14.28], [0.0, 4.61, 15.37], [0.0, 1.54, 15.37], [1.54, 1.54, 16.46], [-1.54, 1.54, 16.46], [-1.54, 3.08, 17.54], [1.54, 3.08, 17.54], [-3.08, 3.08, 18.63], [0.0, 3.08, 18.63], [0.0, 4.61, 19.72], [0.0, 1.54, 19.72], [1.54, 1.54, 20.81], [-1.54, 1.54, 20.81], [-1.54, 3.08, 21.88], [1.54, 3.08, 21.88], [0.0, 6.15, 22.98], [0.0, 3.08, 22.98], [-0.0, 4.62, 24.05], [0.0, 1.53, 24.04], [1.53, 1.54, 25.17], [-1.53, 1.54, 25.17], [-1.53, 3.07, 26.2], [1.53, 3.07, 26.2], [-0.0, 3.2, 27.05], [-0.01, 3.31, 46.43], [-0.0, 0.23, 46.2], [-0.01, 3.31, 44.31], [1.53, 1.77, 44.32], [-1.55, 1.78, 44.32], [-0.01, 0.23, 42.41], [-0.01, 3.32, 42.17], [-0.01, 0.23, 39.88], [-0.01, 3.31, 39.63], [-0.01, 0.24, 37.73], [-1.54, 1.78, 37.72], [1.53, 1.77, 37.73], [-0.01, 3.31, 35.83], [-0.01, 0.23, 35.57], [-0.0, 3.3, 33.31], [-0.01, 0.24, 33.07], [-0.01, 3.3, 31.16], [1.53, 1.77, 30.91], [-1.54, 1.77, 30.91], [-0.01, 0.17, 29.03], [0.0, 3.49, 28.63]], "relaxed_positions_A": [[1.53, 1.55, 7.33], [-1.54, 3.75, 8.97], [1.54, 2.41, 8.97], [0.0, 0.0, 9.91], [-0.0, 3.08, 9.91], [0.08, 4.62, 11.01], [-0.08, 1.54, 11.01], [1.54, 1.54, 12.08], [-1.54, 1.54, 12.15], [-1.54, 3.09, 13.2], [1.54, 3.06, 13.2], [-3.08, 3.08, 14.28], [0.0, 3.08, 14.28], [0.0, 4.61, 15.37], [0.0, 1.54, 15.37], [1.54, 1.54, 16.46], [-1.54, 1.54, 16.46], [-1.54, 3.08, 17.54], [1.54, 3.08, 17.54], [-3.08, 3.08, 18.63], [0.0, 3.08, 18.63], [0.0, 4.61, 19.72], [0.0, 1.54, 19.72], [1.54, 1.54, 20.81], [-1.54, 1.54, 20.81], [-1.54, 3.08, 21.89], [1.53, 3.08, 21.89], [-0.0, 6.15, 22.98], [-0.0, 3.08, 22.99], [-0.0, 4.62, 24.07], [0.0, 1.53, 24.06], [1.53, 1.54, 25.18], [-1.53, 1.54, 25.17], [-1.54, 3.06, 26.25], [1.54, 3.07, 26.25], [-0.0, 3.24, 27.09], [-0.0, 3.36, 46.42], [0.0, 0.28, 46.18], [-0.0, 3.36, 44.3], [1.53, 1.82, 44.31], [-1.54, 1.83, 44.31], [-0.01, 0.28, 42.39], [-0.0, 3.36, 42.15], [-0.0, 0.28, 39.87], [-0.0, 3.36, 39.61], [-0.0, 0.28, 37.71], [-1.54, 1.82, 37.71], [1.53, 1.82, 37.71], [-0.0, 3.36, 35.81], [-0.0, 0.28, 35.56], [0.0, 3.38, 33.31], [-0.0, 0.29, 33.01], [-0.0, 3.37, 31.13], [1.53, 1.83, 30.93], [-1.54, 1.83, 30.94], [-0.0, 0.22, 28.96], [0.0, 3.57, 28.66]], "largest_force_eV_per_A": 0.057}, "notes_on_the_results": {"warnings": ["SiC's bare levels, and so the dipole, are those of its partly filled plane, and may be far from a real surface's. So may the line-up, where the crystals hardly bond.", "The joined cell has next to no gap in r²SCAN, so the offsets depend on how the states there are filled."]}, "run_times": ["structure search with the learned potential PET-MAD and D3 (57 atoms): 233 s on 16 vCPUs (AMD EPYC).", "r²SCAN+rVV10 potentials and edges of a bulk crystal in our DFT code, 2 runs (2 to 7 atoms): 6 to 9 s each on 16 vCPUs (Intel Xeon).", "HSE06 band edges of a bulk crystal in our DFT code, 2 runs (2 to 7 atoms): 8 to 12 s each on 16 vCPUs (Intel Xeon).", "r²SCAN+rVV10 relaxation of a slab in our DFT code, 5 runs (21 to 57 atoms): 19 to 225 s each on 16 vCPUs (AMD EPYC, Intel Xeon).", "r²SCAN+rVV10 single point of a slab in our DFT code, 5 runs (21 to 57 atoms): 11 to 58 s each on 16 vCPUs (AMD EPYC, Intel Xeon)."]}